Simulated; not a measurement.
{"interface": "coincidence interface of Cu(111) with O-terminated α-Al2O3(0001)", "series": ["Clean interfaces of Cu(111) with liners and caps", "Clean interfaces of conductors with O-terminated α-Al2O3(0001)"], "method": "Plane-wave PAW r²SCAN in our DFT code, at 0 K, with a smooth cutoff centred on 540 eV. The cell is a superlattice of 182 atoms and 72 Å², with no vacuum. The wire, Cu, has its own lattice, and its partner is strained to fit. The atoms and the period were relaxed with 3×3 k-points in the plane and 0.25 eV of Gaussian smearing. The works are from single points with 5×5 k-points and 0.2 eV, extrapolated to no smearing, each with a search for lower electronic states, magnetic ones included. The superlattice's k-points are staggered along z on purpose, for which our DFT code can warn of an asymmetric mesh. A parted cell has 13 Å of vacuum and a dipole correction, and was shaken and relaxed, with the atoms at the superlattice's second interface held. No reconstruction of a bare face was searched for. r²SCAN+rVV10, PBEsol and RPBE are single points on those structures, scaled to their own volumes of Cu.", "search": "The learned potentials PET-MAD-XS and PET-MAD proposed forms of a slab, in two independent searches. They made 68 relaxations and 96 short anneals, over translations of one crystal and over the number of Cu atoms at the interface. DFT's low forms then had 28 anneals of 20 ps on another learned potential. The orientation and the partner's termination were chosen, and not searched. The interface was kept sharp, so mixing and reaction weren't tried. r²SCAN relaxed 27 of the forms. The lowest (on the finer mesh, where several were close), or a more symmetric one within 0.03 eV of it, was closed into the superlattice, whose second interface is as cut. That was relaxed again when shaken, and with the potential's likeliest vacancies and extra Cu atoms. Nothing there was over 0.05 eV lower.", "known_errors": "On the same structures of nine interfaces with small repeats and no magnetic metal, two of them with compound wires, VASP's r²SCAN (with rVV10 for one), on other k-points, gave works of separation within 0.05 J/m², and within 1.4%, of our DFT code's. In 12 interfaces with elemental wires that were drawn at random, and in five on SiO2, further anneals of twice the length, from another seed, found no form over 0.05 eV lower. No conductor's thickness was tested. A real liner is often amorphous, off its formula, oxidised or mixed with the wire, and a small cell has no widely spaced misfit dislocations.", "lab_check": "This sort missed its lab check, of works of adhesion. Differences between pairs were off by 1.35 J/m², or 143% of their measured size. Ours was the weakest of the one to three interfaces that we calculated for a pair. Those are at 0 K, and their bare faces can be far more reactive than real ones, while most measurements were made hot.", "doubts": ["The partner is strained by up to 4.2%, which a thick film wouldn't be.", "Some of these results are doubtful; see the notes after them."], "works": {"about": "The work of adhesion parts the two materials, and leaves a perfect face of Cu, for which any atoms come from or go to its bulk. Where the interface had moved the partner's atoms far, its face was also relaxed as cut, and the lower one counts. The work of separation leaves each face with the atoms that it had at the interface, in the nearest minimum, which needn't be their lowest. The last work parts the wire itself, and leaves its 12 nearest atoms in the cell on the partner, in the nearest minimum.", "work_of_adhesion_J_m2": {"r²SCAN": 4.87, "r²SCAN+rVV10": 5.41, "PBEsol": 4.46, "RPBE": 3.37}, "work_of_parting_within_the_wire_J_m2": {"r²SCAN": 3.16, "r²SCAN+rVV10": 3.73, "PBEsol": 3.31, "RPBE": 2.32}, "bonds_that_the_partners_bare_face_formed_in_r²SCAN_A": {"O-O": [1.36, 1.47, 1.47, 1.49, 1.52]}, "with_a_thicker_partner": {"about": "The change in r²SCAN's work of adhesion, on the relaxations' mesh, when the partner's middle is repeated and both cells are relaxed again.", "changes": [{"partner_thickness_A": 23.7, "J_m2": 0.02, "percent": 0.5}]}, "weaker_cut_by_the_works_of_separation_and_of_parting": {"within the wire": ["r²SCAN", "r²SCAN+rVV10", "PBEsol", "RPBE"]}}, "r²SCAN": {"surface_cells_of_wire_and_partner": [13, 4], "angle_between_their_shortest_lattice_vectors_deg": 13.9, "wire_strain_percent": 0, "partner_principal_strains_percent": [-4.2, -4.2], "wire_thickness_A": 13.9, "partner_thickness_A": 10.4, "wire_atoms_in_a_full_layer": 13, "wire_atoms_added_at_the_interface": -1, "wires_outer_layers": [{"atoms": 12, "spacing_from_the_partners_first_layer_A": 1.38}], "pairs_across_the_interface": {"Cu-Al": {"shortest_A": 2.83, "within_3.04_A": {"pairs_per_nm2": 25.0, "mean_A": 2.91}}, "Cu-O": {"shortest_A": 1.97, "within_2.38_A": {"pairs_per_nm2": 50.0, "mean_A": 2.06}}}, "layers": {"the wire's first layer": {"Cu": {"atoms": 12, "bader_charge_e": 0.55, "hirshfeld_moment_muB": 0.0, "range_of_heights_A": 0.06}}, "the partner's first layer": {"O": {"atoms": 12, "bader_charge_e": -1.42, "hirshfeld_moment_muB": 0.0, "range_of_heights_A": 0.04}}, "the wire's middle": {"Cu": {"atoms": 13, "bader_charge_e": 0.0, "hirshfeld_moment_muB": 0.0}}, "the partner's middle": {"Al": {"atoms": 16, "bader_charge_e": 2.6, "hirshfeld_moment_muB": 0.0}, "O": {"atoms": 12, "bader_charge_e": -1.73, "hirshfeld_moment_muB": 0.0}}}, "work_functions_of_the_bare_faces_eV": {"wire": 4.84}, "sum_of_the_sizes_of_the_atoms_moments_muB": {"joined": 1.2, "parted between the materials": 3.3, "parted within the wire": 3.6}, "with_more_or_fewer_of_the_wires_atoms": {"about": "These are on the relaxations' mesh, with atoms taken from or given to bulk Cu. The search's slabs have only about 8 Å of the wire, with a free face, and could slide and rebuild. The defects began in the wire's first two layers, and were relaxed with the period and the second interface held, so the two can differ.", "lowest_slab_found_by_atoms_added_eV": {"-5": 2.03, "-4": 1.25, "-3": 0.65, "-2": 0.49, "-1": 0.0, "+2": 0.72, "+4": 1.56}}}, "structure": {"about": "The superlattice's repeat, relaxed in r²SCAN, in Å. The interface is at z = 12.12, with the wire below it, and x is the wire's [-101].", "cell": [[8.849, 2.19, 0.0], [-6.321, 6.569, 0.0], [-5.057, 1.46, 24.234]], "atoms": ["Cu -3.160 3.279 0.871", "Cu 0.627 1.132 1.053", "Cu 3.126 1.063 1.053", "Cu 1.936 3.262 1.053", "Cu -4.419 5.448 1.060", "Cu -0.652 3.284 1.060", "Cu 4.439 3.294 1.060", "Cu 6.924 3.295 1.066", "Cu -1.896 5.435 1.066", "Cu 3.189 5.486 1.066", "Cu 0.648 5.462 1.140", "Cu -0.645 7.647 1.140", "Cu 1.893 7.675 1.140", "Cu -1.908 2.568 3.105", "Cu -3.171 4.719 3.105", "Cu 4.447 4.739 3.105", "Cu -4.441 6.923 3.111", "Cu 0.636 2.566 3.111", "Cu 3.173 2.537 3.111", "Cu -0.638 0.383 3.144", "Cu -1.914 6.911 3.144", "Cu 1.919 4.732 3.144", "Cu -0.639 4.741 3.150", "Cu 5.695 2.553 3.150", "Cu 3.161 6.921 3.150", "Cu 0.632 6.928 3.185", "Cu 1.896 1.819 5.156", "Cu -3.177 6.190 5.182", "Cu 3.176 3.998 5.182", "Cu -0.631 1.838 5.182", "Cu 0.624 4.017 5.187", "Cu 4.436 1.821 5.187", "Cu -5.692 6.187 5.187", "Cu -1.910 4.020 5.199", "Cu 5.705 4.015 5.199", "Cu -4.428 3.991 5.199", "Cu -0.646 6.207 5.217", "Cu 1.896 6.182 5.217", "Cu 0.646 8.395 5.217", "Cu -3.145 7.681 7.209", "Cu 1.868 3.280 7.209", "Cu 0.645 1.064 7.209", "Cu -0.656 3.293 7.258", "Cu 4.449 3.292 7.258", "Cu -4.426 5.440 7.258", "Cu 0.596 5.475 7.273", "Cu -0.608 7.686 7.273", "Cu 1.908 7.623 7.273", "Cu -1.912 5.499 7.281", "Cu 3.142 5.440 7.281", "Cu -1.862 1.087 7.281", "Cu -3.160 3.279 7.282", "Cu 0.573 2.440 9.240", "Cu 3.095 2.654 9.240", "Cu -4.301 6.931 9.240", "Cu -1.851 7.072 9.318", "Cu 1.748 4.706 9.318", "Cu -6.851 6.816 9.318", "Cu 4.387 4.776 9.343", "Cu -1.910 2.498 9.343", "Cu -3.109 4.752 9.343", "Cu -0.695 4.729 9.366", "Cu 5.712 2.608 9.366", "Cu -5.649 4.689 9.366", "Cu 0.632 6.928 9.376", "Cu 2.856 4.664 11.398", "Cu -1.048 1.227 11.398", "Cu -2.440 6.134 11.398", "Cu 5.346 4.030 11.421", "Cu -4.235 4.295 11.421", "Cu -1.743 3.701 11.421", "Cu 0.356 5.460 11.428", "Cu 2.041 7.423 11.428", "Cu -0.502 7.901 11.428", "Cu -2.837 8.599 11.458", "Cu 0.919 3.089 11.458", "Cu -5.036 6.907 11.458", "O -3.480 7.225 12.789", "O 2.431 3.218 12.789", "O 0.417 1.582 12.789", "O -0.761 6.504 12.797", "O 1.696 5.933 12.797", "O 0.961 8.347 12.797", "O 4.857 2.639 12.813", "O -0.295 3.973 12.813", "O -5.195 5.413 12.813", "O 4.155 5.054 12.829", "O -2.035 2.157 12.829", "O -2.752 4.814 12.829", "Al -4.425 8.388 13.814", "Al -1.265 5.112 13.822", "Al -5.696 4.004 13.822", "Al -8.842 7.289 13.822", "Al 0.632 6.928 14.040", "Al 3.802 3.640 14.050", "Al -0.634 2.559 14.050", "Al -3.801 5.827 14.050", "O -3.045 8.738 15.027", "O 0.903 2.838 15.027", "O -4.811 7.018 15.027", "O -2.263 6.123 15.033", "O 2.777 4.823 15.033", "O -7.467 7.648 15.033", "O -0.378 8.109 15.037", "O 0.114 5.463 15.037", "O -6.689 5.022 15.037", "O -1.645 3.737 15.040", "O -4.315 4.362 15.040", "O -3.522 1.737 15.040", "Al -3.160 3.279 15.923", "Al -1.894 7.659 15.924", "Al 1.262 4.375 15.924", "Al -6.321 6.560 15.924", "Al -4.425 8.388 16.384", "Al -1.265 5.106 16.388", "Al -5.691 4.007 16.388", "Al -8.847 7.292 16.388", "O -5.937 7.913 17.236", "O -3.257 7.316 17.236", "O 2.241 3.366 17.236", "O -2.774 4.630 17.246", "O -4.524 2.938 17.246", "O -2.184 2.268 17.246", "O -0.100 4.039 17.247", "O -5.349 5.549 17.247", "O -1.504 9.007 17.247", "O -0.918 6.646 17.256", "O 1.651 5.727 17.256", "O -7.687 6.222 17.256", "Al -0.629 2.549 18.124", "Al -3.794 5.836 18.124", "Al 3.791 3.641 18.124", "Al 0.632 6.928 18.137", "Al -3.160 3.279 18.584", "Al -1.900 7.656 18.592", "Al 1.268 4.371 18.592", "Al -6.321 6.567 18.592", "O -2.945 8.858 19.429", "O 0.749 2.866 19.429", "O -4.758 6.871 19.429", "O -2.396 6.149 19.456", "O 2.821 4.695 19.456", "O -7.378 7.750 19.456", "O -1.607 3.579 19.458", "O -4.197 4.474 19.458", "O -3.677 1.783 19.458", "O 0.233 5.565 19.486", "O -6.837 5.075 19.486", "O -0.349 7.955 19.486", "Al -1.266 5.081 20.464", "Al -5.668 4.018 20.464", "Al -8.868 7.306 20.464", "Al -4.425 8.388 20.479", "Al -0.605 2.545 20.688", "Al -3.803 5.859 20.688", "Al 3.775 3.622 20.688", "Al 0.632 6.928 20.709", "O -5.859 8.053 21.606", "O -3.418 7.313 21.606", "O 2.323 3.228 21.606", "O -2.062 2.115 21.668", "O -2.702 4.812 21.668", "O -4.718 2.909 21.668", "O -0.275 4.017 21.669", "O -5.242 5.409 21.669", "O -1.436 9.169 21.669", "O -0.770 6.404 21.751", "O 1.787 5.976 21.751", "O -7.970 6.215 21.751", "Cu -3.160 3.279 22.769", "Cu 0.541 5.309 23.058", "Cu -0.724 7.817 23.058", "Cu -6.769 5.469 23.058", "Cu -5.756 3.238 23.263", "Cu -8.148 7.620 23.263", "Cu -1.898 5.547 23.263", "Cu -5.639 7.639 23.362", "Cu -3.169 7.710 23.362", "Cu 1.855 3.245 23.362", "Cu -10.747 7.728 23.363", "Cu -4.363 5.435 23.363", "Cu -0.692 3.242 23.363"]}, "notes_on_the_results": {"doubts": ["The bare, oxygen-rich face pairs its oxygens in ways that differ from case to case, and the lowest wasn't searched for, so its works may be high.", "For the cell that is parted in the wire our DFT code warned of lost_moment (in PBEsol and RPBE) and unconfirmed_state (in RPBE).", "For the parted cell with a perfect face our DFT code warned of changed_order (in PBEsol and RPBE)."]}, "run_times": ["search for the interface's forms with the learned potentials PET-MAD-XS and PET-MAD, 2 runs (144 atoms): 1,147 to 1,554 s each on 16 vCPUs (AMD EPYC).", "r²SCAN relaxation of a bulk crystal, in our DFT code, 2 runs (4 to 30 atoms): 10 to 15 s each on 8 vCPUs (AMD EPYC).", "r²SCAN relaxation, in our DFT code, 37 runs (139 to 183 atoms): 11 to 59 s each on one H200.", "anneals by molecular dynamics, and relaxations with a learned potential, and not DFT, 7 runs (140 to 148 atoms): 301 to 379 s each on one shared H100.", "r²SCAN relaxation, in our DFT code, 3 runs (146 to 182 atoms): 18 to 19 s each on one H100.", "r²SCAN single point, in our DFT code, 10 runs (143 to 183 atoms): 10 to 201 s each on one H200.", "r²SCAN single point, in our DFT code (143 atoms): 9 s on one H100.", "search for the second interface's translation with the learned potential PET-MAD (182 atoms): 69 s on 8 vCPUs (AMD EPYC).", "search for vacancies and extra atoms with the learned potential PET-MAD (182 atoms): 227 s on 16 vCPUs (AMD EPYC).", "r²SCAN+rVV10 relaxation of a bulk crystal, in our DFT code (4 atoms): 9 s on 8 vCPUs (AMD EPYC).", "r²SCAN+rVV10 single point, in our DFT code, 4 runs (182 to 183 atoms): 69 to 176 s each on one H200.", "PBEsol relaxation of a bulk crystal, in our DFT code (4 atoms): 9 s on 8 vCPUs (AMD EPYC).", "PBEsol single point, in our DFT code, 4 runs (182 to 183 atoms): 30 to 128 s each on one H200.", "RPBE relaxation of a bulk crystal, in our DFT code (4 atoms): 10 s on 8 vCPUs (AMD EPYC).", "RPBE single point, in our DFT code, 4 runs (182 to 183 atoms): 57 to 193 s each on one H200.", "r²SCAN relaxation, in our DFT code, 4 runs (182 to 303 atoms): 87 to 2,328 s each on 32 vCPUs (AMD EPYC, Intel Xeon)."]}